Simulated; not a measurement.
{"subject": "Diffusion of Al in place of Si, with one Si vacancy, along the coincidence interface of tetragonal MoSi2(110) with Ti-terminated TiN(111)", "series": ["Vacancies, alone or with a guest, diffusing along the coincidence interface of tetragonal MoSi2(110) with Ti-terminated TiN(111), in which the moving element changes", "Diffusion of Al in place of Si, with one Si vacancy, along interfaces of MoSi2 (C11b), in which the liner or cap changes"], "method": "Plane-wave PAW r²SCAN, at a cutoff of 510 eV, with no spin–orbit coupling, zero-point energy, tunnelling or entropy. The periodic cell has 135 sites and one defect, 9.0 Å from its images. Its size is fixed, as are the atoms at its second interface, 13.6 Å away through the MoSi2 and 9.6 Å on the other side. The perfect crystal's cell has 81 sites, and meshes that are about as dense. The perfect crystal's lowest form was also relaxed in r²SCAN in a cell of 432 sites. That changes its lowest energy by -0.74 eV in r²SCAN, -0.63 eV in PBEsol and -0.62 eV in RPBE, and the segregation energies count from there. The perfect crystal's barriers are still the smaller cell's. A learned potential proposed the defect's forms and the hops between them, some of several atoms at once, from 4.5 Å into the MoSi2, where heights are negative, to 1.0 Å beyond the interface. The guest wasn't tried on the sites of the TiN or inside that, where it may lie lower. An optimiser of ours then relaxed on r²SCAN's forces the forms that might be lowest, and the forms and saddles of the lowest routes, aiming at 0.03 eV/Å, on 6 k-points and with a Gaussian smearing of 0.25 eV. Those runs had no spin. It passed by those of the host's hops that the potential, corrected by the case's DFT results, put about 0.3 eV or more under their route's top. Hops in which atoms pass from site to site in a ring round the cell, or that take an antisite about half its width from the rest of the defect, were left out. Each relaxed hop was traced from end to end, in steps that move no atom by more than about 1 Å, so a short one may have no points but its ends and its top. No frequencies were calculated. Each energy is a single point on 35 k-points, with a search for lower electronic states, extrapolated from a smearing of 0.15 eV. There the program solves a few k-points and interpolates to the rest, and the search's trials take a coarser mesh. The other methods are such single points on r²SCAN's deciding structures, on 35 k-points, scaled to their own volume of MoSi2: PBEsol (480 eV, lengths × 0.9978) and RPBE (480 eV, lengths × 1.0101). Lengths, charges and moments are r²SCAN's. A route is a chain of hops that carries Al on without end, at least partly along the named direction, and its migration barrier is its highest point over that defect's lowest form. A guest and its vacancy or extra atom travel together, within about half the cell's width, so routes on which they part are left out. Of the host's atoms only Si was sent from site to site, so forms and routes with antisites weren't sought, though any that turned up count. They could raise or lower the barrier. Each migration barrier counts from the lowest state in its own cell, so where the interface binds the mover it can have a higher one than the crystal and still carry more.", "known_errors": "In random cases without a gap, a second search, twice as hard and on another potential, changed the easiest direction's value by 0.03 eV on average (2% of the mean value), and by over 0.1 eV in 4 of 32, and the other direction's by 0.02 eV on average (1% of the mean value), and by over 0.1 eV in 3 of 32. In tests, mostly of metals' grain boundaries, a new search in a cell of about twice the area changed the easiest direction's value by 0.15 eV on average (8% of the mean value), and by over 0.1 eV in 7 of 12, and the other direction's by 0.13 eV on average (6% of the mean value), and by over 0.1 eV in 3 of 11. One ordered boundary or interface at 0 K isn't a real one, which is more disordered and has many routes. In MoSi2 and WSi2 a defect's energy can converge slowly with the cell's size. So a weak binding's sign may differ at a lower coverage. ", "lab_check": "This sort missed its lab check, of activation energies along wires' interfaces. Differences between liners or caps were off by 0.39 eV, or 128% of their measured size. Real liners and caps are often amorphous, and ours are crystals.", "clean_interface": {"method": "r²SCAN", "surface_cells_of_wire_and_partner": [4, 9], "angle_between_their_shortest_lattice_vectors_deg": 0.1, "wire_strain_percent": 0, "partner_principal_strains_percent": [0.9, 0.6], "wire_thickness_A": 13.6, "partner_thickness_A": 9.6, "wire_atoms_in_a_full_layer": 12, "wire_atoms_added_at_the_interface": 0, "wires_outer_layers": [{"atoms": 12, "spacing_from_the_partners_first_layer_A": 2.34}], "pairs_across_the_interface": {"Mo-N": {"shortest_A": 3.6}, "Mo-Ti": {"shortest_A": 2.52, "within_3.77_A": {"pairs_per_nm2": 24.0, "mean_A": 3.26}}, "Si-N": {"shortest_A": 3.49}, "Si-Ti": {"shortest_A": 2.47, "within_3.25_A": {"pairs_per_nm2": 19.8, "mean_A": 2.66}}}, "work_of_separation_J_m2": 4.33, "work_of_parting_one_layer_within_the_wire_J_m2": 3.93, "found_by": "learned potentials' searches over translations and the number of the wire's formula units, with the lowest forms relaxed in r²SCAN. The orientation and termination were chosen, and the interface was kept sharp."}, "in_the_perfect_crystal": [{"defect": "Al in place of Si, with one Si vacancy", "searched": {"PET-MAD": {"starts": 42, "forms": 11, "paths": 26}, "r²SCAN": {"forms": 10, "paths": 2, "further_tops_looked_at": 1}}, "forms": [{"form": "A", "Al": {"neighbours_A": {"Si": [2.56, 2.56, 2.64, 2.72, 2.95, 2.95, 3.31, 3.31], "Mo": [2.6, 2.63, 2.7, 2.7, 2.83]}, "next_atom_beyond_those_A": 4.03, "Voronoi_volume_A3": 15.2, "from_the_nearest_Si_site_A": 0.2, "Bader_charge_e": 1.85}, "emptiest_Si_site_before_it_was_emptied": {"neighbours_A": {"Si": [2.58, 2.63, 2.63, 2.63, 2.63, 3.2, 3.2, 3.2, 3.2], "Mo": [2.6, 2.6, 2.6, 2.6, 2.62]}, "next_atom_beyond_those_A": 4.11, "Voronoi_volume_A3": 13.4}, "nearest_atom_to_that_site_now_A": 2.43, "Al_to_that_A": 2.43, "over_the_lowest_form_eV": {"r²SCAN": 0.0}}, {"form": "B", "Al": {"neighbours_A": {"Si": [2.59, 2.61, 2.62, 2.62, 2.62, 3.17, 3.18, 3.18, 3.19], "Mo": [2.63, 2.65, 2.66, 2.66, 2.66]}, "next_atom_beyond_those_A": 4.12, "Voronoi_volume_A3": 13.6, "from_the_nearest_Si_site_A": 0.02, "Bader_charge_e": 1.95}, "emptiest_Si_site_before_it_was_emptied": {"neighbours_A": {"Si": [2.58, 2.63, 2.63, 2.63, 2.63, 3.2, 3.2, 3.2, 3.2], "Mo": [2.6, 2.6, 2.6, 2.6, 2.62]}, "next_atom_beyond_those_A": 4.11, "Voronoi_volume_A3": 13.4}, "nearest_atom_to_that_site_now_A": 2.46, "Al_to_that_A": 6.41, "over_the_lowest_form_eV": {"r²SCAN": 0.04}}, {"form": "C", "Al": {"neighbours_A": {"Si": [2.59, 2.61, 2.61, 2.62, 2.65, 3.15, 3.15, 3.2, 3.2], "Mo": [2.61, 2.64, 2.67, 2.67, 2.68]}, "next_atom_beyond_those_A": 4.12, "Voronoi_volume_A3": 13.6, "from_the_nearest_Si_site_A": 0.04, "Bader_charge_e": 1.95}, "emptiest_Si_site_before_it_was_emptied": {"neighbours_A": {"Si": [2.58, 2.63, 2.63, 2.63, 2.63, 3.2, 3.2, 3.2, 3.2], "Mo": [2.6, 2.6, 2.6, 2.6, 2.62]}, "next_atom_beyond_those_A": 4.11, "Voronoi_volume_A3": 13.4}, "nearest_atom_to_that_site_now_A": 2.45, "Al_to_that_A": 4.48, "over_the_lowest_form_eV": {"r²SCAN": 0.06}}, {"form": "D", "Al": {"neighbours_A": {"Si": [2.57, 2.57, 2.57, 2.63, 2.63, 3.17, 3.17, 3.28], "Mo": [2.64, 2.64, 2.65, 2.68, 2.68]}, "next_atom_beyond_those_A": 4.01, "Voronoi_volume_A3": 13.7, "from_the_nearest_Si_site_A": 0.05, "Bader_charge_e": 1.93}, "emptiest_Si_site_before_it_was_emptied": {"neighbours_A": {"Si": [2.58, 2.63, 2.63, 2.63, 2.63, 3.2, 3.2, 3.2, 3.2], "Mo": [2.6, 2.6, 2.6, 2.6, 2.62]}, "next_atom_beyond_those_A": 4.11, "Voronoi_volume_A3": 13.4}, "nearest_atom_to_that_site_now_A": 2.46, "Al_to_that_A": 3.16, "over_the_lowest_form_eV": {"r²SCAN": 0.18}}], "main_hops": [{"hop": 1, "between_forms": ["A", "A"], "atoms_that_move_A": [["Al", 2.23]], "Al_at_the_top": {"neighbours_A": {"Mo": [2.43, 2.43], "Si": [2.58, 2.58, 2.58, 2.58]}, "next_atom_beyond_those_A": 3.23, "Voronoi_volume_A3": 16.6, "Bader_charge_e": 1.91}, "top_over_its_two_ends_eV": {"r²SCAN": [0.51, 0.51]}, "top_over_the_lowest_form_eV": {"r²SCAN": 0.51}}, {"hop": 2, "between_forms": ["A", "D"], "atoms_that_move_A": [["Si", 2.35]], "Si_at_the_top": {"neighbours_A": {"Mo": [2.36, 2.38], "Si": [2.54, 2.58, 2.65], "Al": [2.61]}, "next_atom_beyond_those_A": 3.1, "Voronoi_volume_A3": 16.5, "Bader_charge_e": -0.12}, "top_over_its_two_ends_eV": {"r²SCAN": [0.6, 0.42]}, "top_over_the_lowest_form_eV": {"r²SCAN": 0.6}}], "lowest_route_in_any_direction": {"hops_in_a_repeat": 10, "repeat_A": 4.53, "highest_hop": 2, "migration_barrier_eV": {"r²SCAN": 0.6, "PBEsol": 0.62, "RPBE": 0.56}}}], "at_the_interface": [{"defect": "Al in place of Si, with one Si vacancy", "searched": {"PET-MAD": {"starts": 178, "forms": 143, "paths": 280}, "r²SCAN": {"forms": 29, "paths": 8, "further_tops_looked_at": 30}}, "forms": [{"form": "A", "Al": {"height_A": -3.26, "neighbours_A": {"Si": [2.57, 2.57, 2.62, 2.69, 2.91, 2.91, 3.26, 3.27], "Mo": [2.63, 2.63, 2.68, 2.68, 2.8]}, "next_atom_beyond_those_A": 4.05, "Voronoi_volume_A3": 14.7, "from_the_nearest_Si_site_A": 0.24, "Bader_charge_e": 1.86}, "emptiest_Si_site_before_it_was_emptied": {"height_A": -1.41, "neighbours_A": {"Mo": [2.44, 2.6, 2.64, 2.64], "Si": [2.45, 2.56, 2.56, 2.57, 3.03, 3.03], "Ti": [2.47]}, "next_atom_beyond_those_A": 3.97, "Voronoi_volume_A3": 12.9}, "nearest_atom_to_that_site_now_A": 2.21, "Al_to_that_A": 2.21, "over_the_lowest_form_eV": {"r²SCAN": 0.0}}, {"form": "B", "Al": {"height_A": -1.13, "neighbours_A": {"Si": [2.57, 2.68, 2.76, 2.93], "Mo": [2.57, 2.6, 2.71, 2.93], "Ti": [2.75, 2.76, 3.17]}, "next_atom_beyond_those_A": 3.35, "Voronoi_volume_A3": 15.9, "from_the_nearest_Si_site_A": 0.2, "Bader_charge_e": 1.2}, "emptiest_Si_site_before_it_was_emptied": {"height_A": -1.41, "neighbours_A": {"Mo": [2.44, 2.6, 2.64, 2.64], "Si": [2.45, 2.56, 2.56, 2.57, 3.03, 3.03], "Ti": [2.47]}, "next_atom_beyond_those_A": 3.97, "Voronoi_volume_A3": 12.9}, "nearest_atom_to_that_site_now_A": 2.26, "Al_to_that_A": 2.36, "over_the_lowest_form_eV": {"r²SCAN": 0.04}}, {"form": "C", "Al": {"height_A": -1.11, "neighbours_A": {"Mo": [2.63, 2.65, 2.66, 2.66], "Si": [2.64, 2.67, 2.69, 2.74], "Ti": [2.74, 2.77]}, "next_atom_beyond_those_A": 3.08, "Voronoi_volume_A3": 14.7, "from_the_nearest_Si_site_A": 0.12, "Bader_charge_e": 1.38}, "emptiest_Si_site_before_it_was_emptied": {"height_A": -1.41, "neighbours_A": {"Mo": [2.44, 2.6, 2.64, 2.64], "Si": [2.45, 2.56, 2.56, 2.57, 3.03, 3.03], "Ti": [2.47]}, "next_atom_beyond_those_A": 3.97, "Voronoi_volume_A3": 12.9}, "nearest_atom_to_that_site_now_A": 2.26, "Al_to_that_A": 4.52, "over_the_lowest_form_eV": {"r²SCAN": 0.09}}, {"form": "D", "Al": {"height_A": -3.36, "neighbours_A": {"Si": [2.6, 2.6, 2.63, 2.69, 3.01, 3.07, 3.28, 3.3], "Mo": [2.61, 2.62, 2.68, 2.73, 2.79]}, "next_atom_beyond_those_A": 3.99, "Voronoi_volume_A3": 15.3, "from_the_nearest_Si_site_A": 0.15, "Bader_charge_e": 1.85}, "emptiest_Si_site_before_it_was_emptied": {"height_A": -3.41, "neighbours_A": {"Mo": [2.56, 2.6, 2.61, 2.62, 2.62], "Si": [2.6, 2.62, 2.62, 2.63, 2.68, 3.04, 3.21, 3.22, 3.26]}, "next_atom_beyond_those_A": 4.0, "Voronoi_volume_A3": 13.4}, "nearest_atom_to_that_site_now_A": 2.46, "Al_to_that_A": 2.47, "over_the_lowest_form_eV": {"r²SCAN": 1.43}}, {"form": "E", "Al": {"height_A": -3.41, "neighbours_A": {"Si": [2.56, 2.6, 2.65, 2.71, 3.0, 3.0, 3.11, 3.31], "Mo": [2.61, 2.62, 2.66, 2.71, 2.82]}, "next_atom_beyond_those_A": 3.97, "Voronoi_volume_A3": 15.2, "from_the_nearest_Si_site_A": 0.17, "Bader_charge_e": 1.86}, "emptiest_Si_site_before_it_was_emptied": {"height_A": -3.36, "neighbours_A": {"Mo": [2.57, 2.6, 2.6, 2.6, 2.66], "Si": [2.58, 2.62, 2.62, 2.68, 2.68, 3.24, 3.24, 3.24, 3.24]}, "next_atom_beyond_those_A": 4.08, "Voronoi_volume_A3": 13.6}, "nearest_atom_to_that_site_now_A": 2.45, "Al_to_that_A": 2.45, "over_the_lowest_form_eV": {"r²SCAN": 1.5}}], "main_hops": [{"hop": 1, "between_forms": ["D", "E"], "atoms_that_move_A": [["Al", 2.3]], "Al_at_the_top": {"height_A": -3.36, "neighbours_A": {"Mo": [2.41, 2.42], "Si": [2.59, 2.59, 2.61, 2.62]}, "next_atom_beyond_those_A": 3.12, "Voronoi_volume_A3": 16.7, "Bader_charge_e": 1.91}, "top_over_its_two_ends_eV": {"r²SCAN": [0.64, 0.57]}, "top_over_the_lowest_form_eV": {"r²SCAN": 2.07}}], "lowest_route_along_[-111]": {"hops_in_a_repeat": 20, "repeat_A": {"[-111]": 4.54, "the normal to [-111]": 7.84}, "highest_hop": 1, "migration_barrier_eV": {"r²SCAN": 2.07, "PBEsol": 2.01, "RPBE": 1.9}}, "lowest_route_along_the_normal_to_[-111]": {"hops_in_a_repeat": 20, "repeat_A": {"[-111]": 4.54, "the normal to [-111]": 7.84}, "highest_hop": 1, "migration_barrier_eV": {"r²SCAN": 2.07, "PBEsol": 2.01, "RPBE": 1.9}}}], "result": {"in the perfect crystal": {"migration_barrier_eV": {"r²SCAN": 0.6, "PBEsol": 0.62, "RPBE": 0.56}}, "along [-111]": {"migration_barrier_eV": {"r²SCAN": 2.07, "PBEsol": 2.01, "RPBE": 1.9}}, "along the normal to [-111]": {"migration_barrier_eV": {"r²SCAN": 2.07, "PBEsol": 2.01, "RPBE": 1.9}}, "segregation_energy_eV_negative_if_bound": {"r²SCAN": -0.85, "PBEsol": -0.75, "RPBE": -0.73}, "easiest_top_over_the_lowest_state_in_the_perfect_crystal_eV": {"r²SCAN": 1.22, "PBEsol": 1.25, "RPBE": 1.16}, "easiest_direction_less_the_perfect_crystal_eV": {"r²SCAN": 1.47, "PBEsol": 1.39, "RPBE": 1.34}, "agreement": "The methods agree on the sign. In r²SCAN, PBEsol and RPBE the migration barrier is higher along the interface. They span 0.13 eV, or 9% of the largest.", "with_the_segregation_energy_counted": {"about": "That difference plus the segregation energy is the change in the activation energy of the flux that this defect carries, while it's dilute and in equilibrium with the perfect crystal. A strongly bound one soon fills its sites, and then gains less. Another defect may carry more.", "easiest_direction_less_the_perfect_crystal_eV": {"r²SCAN": 0.62, "PBEsol": 0.64, "RPBE": 0.61}, "agreement": "The methods agree on the sign. In r²SCAN, PBEsol and RPBE that flux has a higher activation energy along the interface. They span 0.03 eV, or 5% of the largest."}, "log10_rates": {"about": "The common logarithm of (kT/h) exp(−E/kT), per second, with that migration barrier as E. The prefactor is assumed, and entropies and correlation are left out, so it may be off by a few powers of ten. It's for a defect that is already there.", "at_100_C": {"easiest direction": {"r²SCAN": -15.1, "PBEsol": -14.3, "RPBE": -12.8, "spread": 2.3}, "perfect crystal": {"r²SCAN": 4.8, "PBEsol": 4.5, "RPBE": 5.3, "spread": 0.8}}, "at_400_C": {"easiest direction": {"r²SCAN": -2.4, "PBEsol": -1.9, "RPBE": -1.1, "spread": 1.3}, "perfect crystal": {"r²SCAN": 8.7, "PBEsol": 8.5, "RPBE": 9.0, "spread": 0.5}}}}, "structures": {"of": "Al in place of Si, with one Si vacancy, at the interface, relaxed in r²SCAN", "cell_A": [[9.0347, 0.0, 0.0], [4.4959, 7.8367, 0.0], [1.122, 0.6498, 23.1592]], "interface_at_z_A": 11.58, "symbols": "Mo Mo Mo Mo N N N N N N N N N Ti Ti Ti Ti Ti Ti Ti Ti Ti Si Si Si Si Si Si Si Si Mo Mo Mo Mo Mo Mo Mo Mo Mo Mo Mo Mo Mo Mo Mo Mo Mo Mo Mo Mo Ti Ti Ti Ti Ti Ti Ti Ti Ti N N N N N N N N N Ti Ti Ti Ti Ti Ti Ti Ti Ti N N N N N N N N N Ti Ti Ti Ti Ti Ti Ti Ti Ti Si Si Si Si Si Si Si Si Si Si Si Si Si Si Si Si Si Si Si Si Si Si Si Si Si Si Si Si Si Si Si Si Si Si Si Si Si Si Al", "lowest_form_A": [[6.08, 7.78, 22.3], [10.6, 7.78, 22.23], [3.84, 3.87, 22.32], [8.34, 3.87, 22.3], [10.6, 6.02, 18.74], [7.62, 0.83, 18.73], [9.1, 3.43, 18.81], [4.58, 6.04, 18.8], [1.58, 0.82, 18.81], [3.08, 3.43, 18.8], [7.6, 6.05, 18.8], [4.58, 0.82, 18.74], [6.09, 3.43, 18.8], [9.11, 5.2, 19.95], [10.59, 7.78, 19.71], [7.58, 2.53, 19.94], [12.1, 5.19, 19.9], [13.57, 7.78, 19.94], [10.6, 2.55, 20.03], [6.1, 5.18, 20.01], [7.62, 7.78, 19.95], [4.6, 2.54, 19.9], [3.79, 1.31, 22.15], [10.63, 2.57, 22.5], [8.43, 1.29, 22.16], [6.06, 2.59, 22.18], [6.07, 5.16, 22.48], [12.87, 6.44, 22.18], [10.64, 5.1, 22.15], [8.3, 6.46, 22.19], [6.11, 5.18, 1.38], [10.61, 5.18, 1.34], [3.85, 1.25, 1.34], [8.35, 1.25, 1.38], [7.23, 3.22, 3.63], [2.71, 3.22, 3.64], [9.48, 7.13, 3.61], [4.96, 7.13, 3.63], [8.36, 1.25, 5.88], [3.86, 1.25, 5.88], [10.61, 5.18, 5.88], [6.1, 5.18, 5.9], [4.97, 7.1, 8.21], [9.46, 7.12, 8.12], [2.78, 3.26, 8.12], [7.21, 3.24, 8.21], [6.1, 5.18, 10.47], [10.6, 5.26, 10.4], [3.91, 1.2, 10.4], [8.22, 1.18, 10.46], [4.58, 2.58, 12.71], [6.08, 5.17, 12.97], [7.55, 7.76, 12.68], [7.59, 2.57, 12.75], [9.06, 5.16, 12.68], [10.58, 7.78, 12.68], [10.6, 2.55, 12.53], [12.13, 5.16, 12.71], [13.62, 7.77, 12.75], [6.09, 1.69, 13.85], [7.6, 4.3, 13.94], [9.08, 6.9, 13.84], [9.12, 1.69, 13.85], [10.6, 4.28, 13.84], [12.1, 6.9, 13.85], [3.06, 1.69, 13.84], [4.57, 4.29, 13.93], [6.08, 6.92, 13.94], [4.59, 0.81, 15.03], [6.08, 3.39, 15.13], [7.62, 6.06, 15.12], [7.59, 0.81, 15.05], [9.11, 3.42, 15.07], [10.6, 6.04, 15.03], [1.58, 0.82, 15.07], [3.07, 3.42, 15.05], [4.54, 6.05, 15.13], [10.59, 7.78, 16.29], [7.62, 2.56, 16.33], [9.1, 5.15, 16.33], [13.62, 7.8, 16.33], [10.61, 2.56, 16.32], [12.09, 5.15, 16.33], [7.57, 7.8, 16.33], [4.56, 2.56, 16.33], [6.09, 5.17, 16.37], [9.07, 6.9, 17.53], [6.1, 1.7, 17.54], [7.59, 4.3, 17.63], [12.12, 6.91, 17.54], [9.1, 1.68, 17.58], [10.61, 4.3, 17.57], [6.08, 6.91, 17.63], [3.09, 1.69, 17.57], [4.59, 4.3, 17.61], [8.36, 6.49, 1.32], [6.09, 7.78, 1.36], [3.83, 6.48, 1.37], [10.6, 7.78, 1.31], [6.1, 2.56, 1.37], [3.82, 3.86, 1.42], [1.61, 2.58, 1.43], [8.35, 3.87, 1.36], [9.49, 4.54, 3.65], [7.22, 5.82, 3.66], [4.99, 4.53, 3.67], [11.73, 5.83, 3.64], [7.24, 0.61, 3.66], [4.97, 1.9, 3.64], [2.73, 0.6, 3.65], [9.48, 1.9, 3.66], [10.63, 2.57, 5.94], [8.36, 3.85, 5.96], [6.12, 2.58, 5.93], [3.84, 3.87, 5.94], [12.89, 6.49, 5.93], [10.59, 7.78, 5.9], [8.36, 6.48, 5.9], [6.08, 7.8, 5.96], [2.73, 0.65, 8.21], [7.29, 0.63, 8.13], [4.98, 1.91, 8.18], [4.97, 4.53, 8.26], [11.74, 5.83, 8.19], [9.53, 4.51, 8.21], [7.22, 5.82, 8.24], [8.34, 6.48, 10.45], [6.02, 8.11, 10.48], [12.9, 6.47, 10.48], [10.6, 7.78, 10.19], [6.1, 2.59, 10.48], [3.6, 3.73, 10.51], [8.6, 3.65, 10.48], [9.55, 1.94, 8.32]], "top_of_the_easiest_route_A": [[6.08, 7.78, 22.3], [10.6, 7.78, 22.23], [3.84, 3.87, 22.32], [8.34, 3.87, 22.3], [10.6, 6.02, 18.74], [7.62, 0.83, 18.73], [9.1, 3.43, 18.81], [4.58, 6.04, 18.8], [1.58, 0.82, 18.81], [3.08, 3.43, 18.8], [7.6, 6.05, 18.8], [4.58, 0.82, 18.74], [6.09, 3.43, 18.8], [9.11, 5.2, 19.95], [10.59, 7.78, 19.71], [7.58, 2.53, 19.94], [12.1, 5.19, 19.9], [13.57, 7.78, 19.94], [10.6, 2.55, 20.03], [6.1, 5.18, 20.01], [7.62, 7.78, 19.95], [4.6, 2.54, 19.9], [3.79, 1.31, 22.15], [10.63, 2.57, 22.5], [8.43, 1.29, 22.16], [6.06, 2.59, 22.18], [6.07, 5.16, 22.48], [12.87, 6.44, 22.18], [10.64, 5.1, 22.15], [8.3, 6.46, 22.19], [6.11, 5.18, 1.37], [10.6, 5.18, 1.33], [3.84, 1.25, 1.33], [8.34, 1.24, 1.38], [7.23, 3.21, 3.62], [2.71, 3.22, 3.63], [9.48, 7.13, 3.6], [4.96, 7.13, 3.62], [8.36, 1.24, 5.86], [3.83, 1.25, 5.84], [10.61, 5.18, 5.85], [6.11, 5.17, 5.86], [4.96, 7.19, 8.18], [9.45, 7.06, 8.14], [2.57, 3.24, 8.13], [7.39, 3.2, 8.21], [6.08, 5.16, 10.49], [10.6, 5.19, 10.41], [3.85, 1.25, 10.41], [8.35, 1.22, 10.4], [4.6, 2.59, 12.7], [6.1, 5.18, 12.97], [7.58, 7.77, 12.69], [7.59, 2.58, 12.75], [9.07, 5.18, 12.7], [10.6, 7.78, 12.65], [10.61, 2.57, 12.65], [12.13, 5.17, 12.71], [13.62, 7.77, 12.74], [6.09, 1.69, 13.85], [7.61, 4.3, 13.94], [9.09, 6.92, 13.85], [9.11, 1.69, 13.88], [10.6, 4.3, 13.86], [12.11, 6.91, 13.85], [3.08, 1.69, 13.86], [4.57, 4.29, 13.93], [6.09, 6.93, 13.94], [4.6, 0.82, 15.02], [6.08, 3.4, 15.13], [7.62, 6.06, 15.13], [7.6, 0.81, 15.04], [9.1, 3.43, 15.09], [10.6, 6.05, 15.03], [1.58, 0.82, 15.08], [3.08, 3.44, 15.07], [4.55, 6.05, 15.12], [10.59, 7.78, 16.29], [7.62, 2.56, 16.33], [9.11, 5.16, 16.33], [13.62, 7.8, 16.33], [10.61, 2.56, 16.33], [12.1, 5.16, 16.33], [7.58, 7.8, 16.33], [4.57, 2.56, 16.33], [6.09, 5.17, 16.37], [9.07, 6.9, 17.54], [6.1, 1.71, 17.54], [7.59, 4.3, 17.63], [12.12, 6.91, 17.54], [9.1, 1.68, 17.59], [10.61, 4.3, 17.57], [6.08, 6.91, 17.63], [3.09, 1.69, 17.57], [4.59, 4.3, 17.62], [8.36, 6.48, 1.32], [6.09, 7.78, 1.36], [3.83, 6.48, 1.36], [10.59, 7.78, 1.31], [6.1, 2.56, 1.36], [3.82, 3.86, 1.42], [1.6, 2.57, 1.43], [8.35, 3.87, 1.36], [9.49, 4.53, 3.63], [7.21, 5.82, 3.66], [4.98, 4.52, 3.66], [11.72, 5.83, 3.64], [7.23, 0.59, 3.65], [4.96, 1.9, 3.64], [2.74, 0.6, 3.65], [9.47, 1.89, 3.64], [10.62, 2.56, 5.88], [8.35, 3.86, 5.91], [6.12, 2.55, 5.98], [3.83, 3.88, 5.96], [12.9, 6.45, 5.95], [10.56, 7.8, 5.92], [8.34, 6.48, 5.9], [6.08, 7.76, 5.92], [2.79, 0.63, 8.15], [9.5, 1.84, 8.1], [7.2, 0.65, 8.09], [11.79, 5.78, 8.16], [9.47, 4.57, 8.16], [7.13, 5.78, 8.21], [8.36, 6.49, 10.43], [6.06, 7.84, 10.47], [12.88, 6.47, 10.42], [10.58, 7.83, 10.14], [6.13, 2.52, 10.44], [3.78, 3.85, 10.43], [10.59, 2.53, 10.19], [8.41, 3.8, 10.52], [4.97, 3.17, 8.22]]}, "run_times": ["search for forms and paths on the learned potential PET-MAD (134 atoms): 829 s on 16 vCPUs (Intel Xeon).", "r²SCAN relaxations of forms, paths and saddles in the DFT code, 16 runs (134 atoms): 20 to 225 s each on one H100.", "force constants on the learned potential PET-MAD, from which DFT's optimiser starts, 11 runs (134 atoms): 37 to 210 s each on 8 vCPUs (AMD EPYC, Intel Xeon).", "search for forms and paths on the learned potential PET-MAD, 16 runs (80 to 134 atoms): 3 to 237 s each on 8 vCPUs (AMD EPYC, Intel Xeon).", "r²SCAN single point, with a search for lower electronic states, in the DFT code, 8 runs (134 to 432 atoms): 36 to 69 s each on one H100.", "PBEsol stresses of the perfect crystal, for its lattice, in the DFT code (3 atoms): 20 s on 16 vCPUs (AMD EPYC).", "PBEsol single point, with a search for lower electronic states, in the DFT code, 5 runs (134 to 432 atoms): 22 to 35 s each on one H100.", "RPBE stresses of the perfect crystal, for its lattice, in the DFT code (3 atoms): 19 s on 16 vCPUs (AMD EPYC).", "RPBE single point, with a search for lower electronic states, in the DFT code, 5 runs (134 to 432 atoms): 21 to 32 s each on one H100.", "r²SCAN single point, with a search for lower electronic states, in the DFT code (135 atoms): 41 s on one H200.", "PBEsol single point, with a search for lower electronic states, in the DFT code (135 atoms): 19 s on one H200.", "RPBE single point, with a search for lower electronic states, in the DFT code (135 atoms): 23 s on one H200.", "r²SCAN relaxations of forms, paths and saddles in the DFT code, 7 runs (80 atoms): 156 to 542 s each on 8 vCPUs (AMD EPYC 9755, Intel Xeon 6975P-C).", "r²SCAN single point, with a search for lower electronic states, in the DFT code, 9 runs (80 to 81 atoms): 231 to 820 s each on 8 vCPUs (AMD EPYC, AMD EPYC 9755, Intel Xeon).", "PBEsol single point, with a search for lower electronic states, in the DFT code, 6 runs (80 to 81 atoms): 78 to 202 s each on 8 vCPUs (AMD EPYC, AMD EPYC 9755).", "RPBE single point, with a search for lower electronic states, in the DFT code, 6 runs (80 to 81 atoms): 99 to 244 s each on 8 vCPUs (AMD EPYC, AMD EPYC 9755).", "r²SCAN relaxation (80 atoms): 84 s on 8 vCPUs (AMD EPYC 9755).", "rev-vdW-DF2 stresses of the perfect crystal, for its lattice, in the DFT code (3 atoms): 36 s on 16 vCPUs (Intel Xeon).", "rev-vdW-DF2 single point, with a search for lower electronic states, in the DFT code, 2 runs (80 to 81 atoms): 112 to 160 s each on 8 vCPUs (AMD EPYC, AMD EPYC 9755).", "r²SCAN relaxation (431 atoms): 20 s on one H100.", "rev-vdW-DF2 single point, with a search for lower electronic states, in the DFT code, 2 runs (431 to 432 atoms): 23 to 34 s each on one H100."]}